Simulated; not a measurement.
{"material": "P-3m1 PdTe₂(0001) on I-43d Bi₄Ge₃O₁₂(110)", "family": "metals on semiconductors and insulators", "design": {"substrate": "Bi4Ge3O12", "film": "PdTe2", "fit": 1}, "method": "One abrupt interface between two stoichiometric slabs in vacuum, at 0 K, with the film strained to the substrate. Indices are on the axes of each space group's standard setting. Each crystal was relaxed beforehand in r²SCAN+rVV10 in VASP. The learned potential PET-MAD ranked its faces and endings, and with D3 chose the arrangement, and but for magnetic metals and some other magnets set the film's thinning and inner displacements and each slab's far face, which DFT holds as they are. r²SCAN+rVV10 in our DFT code (PAW, 480 eV, dipole correction) relaxed up to 6 Å on each side of the interface, and the same atoms of each slab alone, for up to three pairs of endings. The values are those of the pair with the highest work of separation less the cost of its two cuts, which is the potential's less what the bare slabs gain in DFT. Band edges are those of the unstrained bulk crystals in HSE06, plus any spin–orbit shift, lined up by the atoms' potentials in each slab's middle, and followed to the interface along any field there. The spin–orbit shifts of Bi₄Ge₃O₁₂ are HSE06's own, on that build. They're how far the whole zone's edges move, against the mean potential, when the coupling is turned on.", "check_against_measurements": {"summary": "The barriers were compared with published measurements on 249 pairs, whatever face was measured and with a pair's two barriers related by its measured gap, and were 0.45 eV off for electrons and 0.53 for holes (root mean square), with the largest misses on wide gaps. Their differences between two substrates under one metal beat predicting none, though for electrons only narrowly without the gaps of over 5 eV, but those between two metals on one substrate didn't: they were 0.44 eV off against 0.38, though 70% of those measured at 0.2 eV or more had the right sign. The works were compared with those of 62 pairs, mostly from liquid drops on ceramics or glass and then raised by 28% (the median by which the solid metals' calculated surface energies exceed their liquids' measured surface tensions), and were 0.76 J/m² too high on average, most of all on nitrides, SiC and diamond, and their differences were worse than predicting none (1.04 against 0.54 J/m²). The dipole is unchecked. Where two metals' barriers were calculated to differ by 0.65 eV or more, the measured difference was typically a third of that, so a ranking of metals is the calculation's, and may not hold in real contacts. The 25 electron barriers that were calculated at 0.6 eV or less, with 1.5 eV or more for holes, were 0.5 eV too low on average. About a fifth of the library was added after this comparison: most of its magnets, ordered alloys and semimetals, every crystal of over 24 atoms, and those with Pr, Nd or a noble gas. Eleven electron barriers with those metals, seven of them Cr's, were then 0.77 eV off, or 0.43 without Cr on BN, which was 2.2 eV too low. Three more were stopped unfinished.", "properties": {"electron barrier": {"bar": "missed, with an error in a change of substrate of 0.63 eV, against a bar of 0.40 and 1.31 for predicting no change", "least_change_taken_as_resolved": "0.65 eV"}, "hole barrier": {"bar": "missed, with an error in a change of substrate of 0.80 eV, against a bar of 0.40 and 1.71 for predicting no change", "least_change_taken_as_resolved": "0.8 eV"}}, "failed": {"a barrier's change between two metals on one substrate": "an error of 0.44 eV, against a bar of 0.40 and 0.38 for predicting no change", "work of separation": "an error in a change of 1.04 J/m², against a bar of 0.45 and 0.54 for predicting no change"}}, "known_limit": "Against measurements of liquid metals on crystals with a gap, this method's works of separation did worse than predicting no change. They are those of ideal, clean faces, and can be many times the measured ones, above all on diamond, SiC and nitrides.", "warnings": ["Only those faces of Bi₄Ge₃O₁₂ that have small cells were tried, so it may have one of lower energy.", "Nothing tests how far the two crystals would react in time, or whether this interface could be grown. Other faces, endings or oxygen contents can give very different values."], "caution": "Some of these results are doubtful; see the notes after them.", "substrate": {"formula": "Bi4Ge3O12", "space_group": "I-43d", "lattice_lengths_A": [10.468, 10.468, 10.468], "face": "(110)", "cells_in_the_ending": 1, "outer_planes_before_relaxing": "O, Bi at 0.6 Å, O at 1.0 Å, GeO₂ at 1.7 Å (the cut goes through a plane of GeO₂, and leaves it partly filled, with O)", "on_the_relaxed_bare_face": "each element's outermost atom lies at a depth of 0.0 Å for O, 0.5 Å for Bi and 1.1 Å for Ge", "hse06_gap_eV": 4.44, "r2scan_rvv10_gap_without_spin_orbit_coupling_eV": 4.15, "spin_orbit_coupling_included": true, "bare_ionisation_energy_eV": 7.38, "bare_electron_affinity_eV": 2.94}, "film": {"formula": "PdTe2", "space_group": "P-3m1", "lattice_lengths_A": [4.056, 4.056, 5.169], "face": "(0001)", "cells_in_the_ending": 1, "outer_planes_before_relaxing": "Te, Pd at 1.4 Å, Te at 2.7 Å", "on_the_relaxed_bare_face": "each element's outermost atom lies at a depth of 0.0 Å for Te and 1.4 Å for Pd", "note": "The lattice lengths are the unstrained crystal's, and the bare levels the strained film's.", "bare_work_function_eV": 4.88}, "fit": "11 cells of PdTe₂(0001) on 2 of Bi₄Ge₃O₁₂(110), with [5-4-10] along [001], in 155.0 Å² and 289 atoms; the film is strained by +2.7% and −3.7% in the plane and +1.1% along its normal", "values": {"electron_barrier_eV": 1.53, "hole_barrier_eV": 2.91, "work_of_separation_J_per_m2": 0.33, "shortest_distance_across_A": 2.21, "interface_dipole_eV": 0.41}, "standard_errors": {"work_of_separation_J_per_m2": 0.04, "electron_barrier_eV": 0.44, "hole_barrier_eV": 0.44, "interface_dipole_eV": 0.39, "shortest_distance_across_A": 0.11}, "definitions": {"electron_barrier_eV": "The substrate's conduction edge less the Fermi level.", "hole_barrier_eV": "The Fermi level less the substrate's valence edge.", "work_of_separation_J_per_m2": "The energy to part the interface into two relaxed slabs, with the film still strained.", "shortest_distance_across_A": "The shortest distance between an atom of the substrate and one of the film.", "interface_dipole_eV": "How far joining raises the film's levels against the substrate's, from where a common vacuum level puts them.", "standard_errors": "Rough allowances for tied endings, a field in a slab, charge in r²SCAN's bands or a semimetal's gap on the k-mesh. They aren't statistical, and leave out the method's own error."}, "search": ["the learned potential PET-MAD, with D3's dispersion, relaxed 64 placings of 2 pairs of endings, and has a work of separation of 0.33 J/m² for this one", "Bi₄Ge₃O₁₂ ends, before relaxing and in one cell of its face, in O, Bi at 0.6 Å, O at 1.0 Å, GeO₂ at 1.7 Å (the cut goes through a plane of GeO₂, and leaves it partly filled, with O)", "PdTe₂ ends, before relaxing and in one cell of its face, in Te, Pd at 1.4 Å, Te at 2.7 Å"], "other_endings": ["in the same DFT with Bi₄Ge₃O₁₂ ending in Bi, O₂ at 0.5 Å, GeO₂ at 1.1 Å, BiO at 1.3 Å (the cut goes through a plane of Bi₂, and leaves it partly filled, with Bi), which ranks 0.00 J/m² behind: electron barrier 2.41 eV, hole barrier 2.03 eV, dipole −0.37 eV and work of separation 0.41 J/m², with a bare ionisation energy of 7.28 eV for Bi₄Ge₃O₁₂ and Te–O nearest across (its joined cell's furthest atom, of Bi, moved 0.79 Å; less sure, for a rearranged bare slab)", "another pair of endings ties with the first, in this ranking or in the potential's alone, so its values could have come first"], "bonding": "shortest distance across 2.21 Å (Te–O, the film's atom first); contacts within 1.17 times their covalent radii and 0.7 Å of both atoms' shortest: Te–O 1.3 per nm² at 2.21–2.24 Å, Te–Bi 1.3 per nm² at 3.05–3.34 Å", "structure": {"cell_A": [[6.044, 8.547, 0.0], [-12.087, 8.547, 0.0], [0.0, 0.0, 48.0]], "symbols": "O Bi O Ge O O Bi O O Ge O O Bi O O Ge O O Bi Bi O O Ge O O Bi O O Ge O O Bi O O Ge O O Bi Bi O O Ge O O Bi O O Ge O O Bi O O Ge O O Bi Bi O O Ge O O Bi O O Ge O O Bi O O Ge O O Bi Bi O O Ge O O Bi O O Ge O O Bi O O Ge O Bi O O Bi O Ge O O Bi O O Ge O O Bi O O Ge O O Bi Bi O O Ge O O Bi O O Ge O O Bi O O Ge O O Bi Bi O O Ge O O Bi O O Ge O O Bi O O Ge O O Bi Bi O O Ge O O Bi O O Ge O O Bi O O Ge O O Bi Bi O O Ge O O Bi O O Ge O O Bi O O Ge O Bi O Te Pd Te Te Pd Te Te Pd Te Te Pd Te Te Pd Te Te Pd Te Te Pd Te Te Pd Te Te Pd Te Te Pd Te Te Pd Te Te Pd Te Te Pd Te Te Pd Te Te Pd Te Te Pd Te Te Pd Te Te Pd Te Te Pd Te Te Pd Te Te Pd Te Te Pd Te Te Pd Te Te Pd Te Te Pd Te Te Pd Te Te Pd Te Te Pd Te Te Pd Te Te Pd Te Te Pd Te Te Pd Te Te Pd Te", "substrate_atoms": 190, "positions_from_the_learned_potential_A": [[-0.52, 5.05, 7.0], [-5.96, 10.02, 7.54], [-7.76, 11.28, 7.52], [-0.66, 3.75, 8.11], [-0.04, 2.12, 7.89], [-5.29, 11.74, 8.68], [0.48, 6.66, 8.44], [-7.41, 9.15, 8.94], [4.33, 8.47, 8.82], [-8.3, 10.72, 9.07], [0.11, 4.72, 9.44], [-9.97, 10.77, 9.49], [0.38, 0.94, 9.6], [-7.07, 14.34, 9.55], [2.29, 6.31, 9.61], [3.89, 7.07, 9.81], [-0.6, 7.51, 10.1], [-7.66, 11.44, 10.54], [-6.09, 12.92, 10.77], [1.68, 4.27, 10.93], [0.12, 2.57, 11.18], [3.91, 7.71, 11.46], [-0.72, 6.91, 11.76], [-5.42, 15.04, 12.0], [0.23, 5.47, 12.08], [-7.01, 9.28, 12.05], [-5.46, 10.78, 12.25], [-7.51, 13.35, 12.45], [-0.76, 2.14, 12.67], [-0.09, 8.08, 12.91], [-0.09, 0.56, 13.07], [-7.05, 15.67, 13.28], [2.07, 4.04, 13.31], [-8.11, 10.55, 13.48], [-8.31, 12.29, 13.59], [2.93, 8.45, 13.88], [-0.56, 3.11, 14.12], [0.51, 4.98, 14.52], [-10.07, 9.25, 14.52], [-2.07, 7.38, 14.92], [-7.65, 12.73, 15.16], [2.27, 8.01, 15.44], [2.46, 6.27, 15.56], [0.56, 8.31, 15.73], [-5.54, 11.4, 15.76], [-1.61, 4.83, 15.97], [1.42, 3.81, 16.13], [-2.27, 6.41, 16.37], [-5.95, 9.01, 16.61], [-7.0, 15.06, 16.77], [3.53, 4.99, 16.98], [-10.48, 9.71, 17.01], [-3.97, 10.82, 17.18], [0.76, 2.67, 17.29], [-6.6, 11.99, 17.58], [-1.42, 6.92, 17.82], [-9.07, 8.55, 18.22], [-4.54, 8.55, 18.22], [3.12, 6.92, 18.62], [0.95, 3.44, 18.86], [-6.8, 11.22, 19.14], [-8.51, 10.82, 19.26], [-5.95, 9.71, 19.43], [-1.0, 4.99, 19.46], [0.56, 6.51, 19.67], [-10.48, 9.01, 19.83], [2.26, 6.37, 20.04], [-6.07, 12.3, 20.33], [2.93, 4.83, 20.47], [2.03, 2.87, 20.66], [5.07, 8.38, 20.73], [-2.1, 6.3, 20.83], [-2.29, 8.02, 20.98], [-0.07, 4.17, 21.25], [2.41, 7.32, 21.56], [-5.59, 9.34, 21.82], [-6.97, 13.5, 21.98], [-7.92, 11.55, 22.23], [-1.72, 8.39, 22.62], [-0.7, 3.89, 22.87], [-0.75, 2.11, 23.01], [-5.32, 13.0, 23.23], [0.72, 7.02, 23.06], [-7.71, 9.08, 23.25], [4.4, 8.16, 23.54], [-8.35, 10.63, 23.66], [0.44, 4.77, 23.86], [-10.14, 10.81, 23.76], [0.32, 0.76, 24.2], [-8.28, 13.88, 24.1], [1.92, 7.0, 24.83], [3.68, 7.01, 24.68], [-8.02, 11.33, 25.21], [2.32, 4.14, 25.2], [4.63, 7.26, 26.12], [-3.54, 13.6, 7.0], [3.1, 10.02, 7.54], [1.3, 11.28, 7.52], [-3.68, 12.3, 8.11], [-3.06, 10.66, 7.89], [-2.26, 3.19, 8.68], [-8.58, 6.66, 8.44], [1.66, 9.15, 8.94], [-4.73, 8.47, 8.82], [0.77, 10.72, 9.07], [-2.91, 13.27, 9.44], [-0.9, 10.77, 9.49], [-2.64, 9.49, 9.6], [-4.04, 5.79, 9.55], [-6.78, 6.31, 9.61], [-5.17, 7.07, 9.81], [-9.67, 7.51, 10.1], [1.4, 11.44, 10.54], [-3.07, 4.37, 10.77], [-1.34, 12.82, 10.93], [-2.9, 11.11, 11.18], [-5.15, 7.71, 11.46], [-3.75, 15.46, 11.76], [-2.4, 6.49, 12.0], [-2.79, 14.02, 12.08], [2.05, 9.28, 12.05], [-2.44, 2.24, 12.25], [-4.49, 4.81, 12.45], [-3.78, 10.68, 12.67], [-9.16, 8.08, 12.91], [-3.12, 9.11, 13.07], [-4.03, 7.13, 13.28], [-0.95, 12.58, 13.31], [0.95, 10.55, 13.48], [0.76, 12.29, 13.59], [-6.14, 8.45, 13.88], [-3.58, 11.65, 14.12], [-2.52, 13.52, 14.52], [-1.0, 9.25, 14.52], [-5.09, 15.93, 14.92], [-4.63, 4.18, 15.16], [-6.8, 8.01, 15.44], [-6.6, 6.27, 15.56], [-8.51, 8.31, 15.73], [-2.52, 2.85, 15.76], [-4.63, 13.38, 15.97], [-1.61, 12.35, 16.13], [-5.29, 14.96, 16.37], [3.12, 9.01, 16.61], [-3.97, 6.51, 16.77], [-5.54, 4.99, 16.98], [-1.42, 9.71, 17.01], [-0.95, 2.28, 17.18], [-2.27, 11.22, 17.29], [-3.58, 3.44, 17.58], [-4.44, 15.47, 17.82], [-0.01, 8.55, 18.22], [4.52, 8.55, 18.22], [-5.95, 6.92, 18.62], [-2.07, 11.99, 18.86], [2.27, 11.22, 19.14], [0.56, 10.82, 19.26], [3.12, 9.71, 19.43], [-4.03, 13.54, 19.46], [-8.51, 6.51, 19.67], [-1.42, 9.01, 19.83], [-6.8, 6.37, 20.03], [-3.07, 3.76, 20.33], [-6.13, 4.83, 20.47], [-1.0, 11.42, 20.66], [-3.98, 8.39, 20.71], [-5.15, 14.84, 20.78], [-5.32, 16.56, 20.96], [-3.09, 12.77, 21.29], [-6.64, 7.32, 21.54], [3.47, 9.34, 21.85], [-3.95, 4.96, 21.99], [1.08, 11.58, 22.23], [-10.8, 8.32, 22.62], [-3.71, 12.47, 22.9], [-3.81, 10.69, 23.03], [-2.32, 4.35, 23.2], [-8.35, 7.01, 23.0], [1.34, 9.1, 23.24], [-4.61, 8.14, 23.46], [0.68, 10.63, 23.65], [-2.53, 13.31, 23.91], [-1.1, 10.86, 23.83], [-2.73, 9.34, 24.22], [-5.01, 5.42, 24.32], [-7.12, 6.94, 24.7], [-5.36, 7.11, 24.69], [1.08, 11.35, 25.17], [-0.62, 12.77, 25.23], [-4.74, 7.82, 26.15], [-4.45, 11.5, 41.0], [-6.63, 12.34, 39.61], [-4.97, 13.95, 38.25], [-4.38, 11.68, 35.79], [-6.57, 12.51, 34.4], [-4.91, 14.11, 33.02], [-4.33, 11.79, 30.58], [-6.48, 12.65, 29.25], [-4.84, 14.24, 27.8], [-0.6, 12.28, 41.0], [-2.78, 13.12, 39.61], [-7.17, 6.18, 38.25], [-0.53, 12.46, 35.79], [-2.72, 13.28, 34.4], [-7.11, 6.34, 33.02], [-0.48, 12.65, 30.59], [-2.69, 13.42, 29.22], [-7.08, 6.46, 27.89], [-5.55, 7.62, 41.0], [-7.73, 8.45, 39.61], [-6.07, 10.06, 38.25], [-5.48, 7.8, 35.79], [-7.67, 8.62, 34.4], [-6.01, 10.22, 33.02], [-5.49, 8.03, 30.59], [-7.64, 8.81, 29.14], [-5.95, 10.43, 27.8], [2.14, 9.17, 41.0], [-0.04, 10.01, 39.61], [1.63, 11.61, 38.25], [2.21, 9.35, 35.79], [0.02, 10.18, 34.4], [-4.36, 3.23, 33.02], [2.27, 9.57, 30.53], [0.08, 10.37, 29.19], [-4.27, 3.49, 27.91], [-2.8, 4.51, 41.0], [-4.98, 5.35, 39.61], [-3.32, 6.95, 38.25], [-2.73, 4.69, 35.79], [-4.92, 5.51, 34.4], [-3.26, 7.12, 33.02], [-2.69, 5.01, 30.61], [-4.87, 5.75, 29.24], [-3.29, 7.3, 27.69], [-1.7, 8.4, 41.0], [-3.88, 9.23, 39.61], [-2.22, 10.84, 38.25], [-1.63, 8.57, 35.79], [-3.82, 9.4, 34.4], [-2.17, 11.0, 33.02], [-1.59, 8.71, 30.49], [-3.81, 9.54, 29.15], [-2.13, 11.15, 27.79], [-7.2, 14.61, 41.0], [2.71, 6.9, 39.61], [4.37, 8.51, 38.25], [-7.13, 14.79, 35.79], [2.77, 7.07, 34.4], [4.43, 8.67, 33.02], [-7.04, 14.97, 30.63], [2.82, 7.27, 29.24], [4.45, 8.75, 27.68], [-0.05, 1.4, 41.0], [-2.23, 2.24, 39.61], [-0.57, 3.84, 38.25], [0.01, 1.58, 35.79], [-2.17, 2.41, 34.4], [-0.52, 4.01, 33.02], [0.01, 1.71, 30.49], [-2.12, 2.64, 29.24], [-0.45, 4.2, 27.83], [1.04, 5.29, 41.0], [-1.14, 6.12, 39.61], [0.53, 7.73, 38.25], [1.11, 5.47, 35.79], [-1.07, 6.29, 34.4], [0.58, 7.89, 33.02], [1.25, 5.58, 30.68], [-0.96, 6.47, 29.22], [0.64, 8.1, 27.84], [-9.39, 6.84, 41.0], [-5.53, 16.22, 39.61], [-9.91, 9.28, 38.25], [-9.33, 7.02, 35.79], [-5.47, 16.39, 34.4], [-9.86, 9.45, 33.02], [-9.32, 7.19, 30.51], [-5.46, 16.54, 29.11], [-9.84, 9.64, 27.75], [-8.3, 10.73, 41.0], [1.61, 3.01, 39.61], [-8.81, 13.17, 38.25], [-8.23, 10.9, 35.79], [1.67, 3.18, 34.4], [3.33, 4.78, 33.02], [-8.17, 11.04, 30.58], [1.72, 3.33, 29.23], [3.41, 4.98, 28.01]], "relaxed_positions_A": [[-0.52, 5.05, 7.0], [-5.96, 10.02, 7.54], [-7.76, 11.28, 7.52], [-0.66, 3.75, 8.11], [-0.04, 2.12, 7.89], [-5.29, 11.74, 8.68], [0.48, 6.66, 8.44], [-7.41, 9.15, 8.94], [4.33, 8.47, 8.82], [-8.3, 10.72, 9.07], [0.11, 4.72, 9.44], [-9.97, 10.77, 9.49], [0.38, 0.94, 9.6], [-7.07, 14.34, 9.55], [2.29, 6.31, 9.61], [3.89, 7.07, 9.81], [-0.6, 7.51, 10.1], [-7.66, 11.44, 10.54], [-6.09, 12.92, 10.77], [1.68, 4.27, 10.93], [0.12, 2.57, 11.18], [3.91, 7.71, 11.46], [-0.72, 6.91, 11.76], [-5.42, 15.04, 12.0], [0.23, 5.47, 12.08], [-7.01, 9.28, 12.05], [-5.46, 10.78, 12.25], [-7.51, 13.35, 12.45], [-0.76, 2.14, 12.67], [-0.09, 8.08, 12.91], [-0.09, 0.56, 13.07], [-7.05, 15.67, 13.28], [2.07, 4.04, 13.31], [-8.11, 10.55, 13.48], [-8.31, 12.29, 13.59], [2.93, 8.45, 13.88], [-0.56, 3.11, 14.12], [0.51, 4.98, 14.52], [-10.07, 9.25, 14.52], [-2.07, 7.38, 14.92], [-7.65, 12.73, 15.16], [2.27, 8.01, 15.44], [2.46, 6.27, 15.56], [0.56, 8.31, 15.73], [-5.54, 11.4, 15.76], [-1.61, 4.83, 15.97], [1.42, 3.81, 16.13], [-2.27, 6.41, 16.37], [-5.95, 9.01, 16.61], [-7.0, 15.06, 16.77], [3.53, 4.99, 16.98], [-10.48, 9.71, 17.01], [-3.97, 10.82, 17.18], [0.76, 2.67, 17.29], [-6.6, 11.99, 17.58], [-1.42, 6.92, 17.82], [-9.07, 8.55, 18.22], [-4.54, 8.55, 18.22], [3.12, 6.92, 18.62], [0.95, 3.44, 18.86], [-6.8, 11.22, 19.14], [-8.51, 10.82, 19.26], [-5.95, 9.71, 19.43], [-1.0, 4.99, 19.46], [0.56, 6.51, 19.67], [-10.48, 9.01, 19.83], [2.26, 6.38, 20.05], [-6.09, 12.32, 20.31], [2.93, 4.82, 20.45], [2.03, 2.87, 20.68], [5.08, 8.37, 20.71], [-2.08, 6.29, 20.83], [-2.28, 8.01, 20.99], [-0.09, 4.14, 21.23], [2.43, 7.32, 21.56], [-5.55, 9.35, 21.86], [-6.99, 13.5, 21.98], [-7.94, 11.56, 22.21], [-1.71, 8.38, 22.62], [-0.7, 3.89, 22.86], [-0.72, 2.1, 23.03], [-5.35, 12.97, 23.21], [0.74, 7.04, 23.08], [-7.66, 9.11, 23.25], [4.42, 8.15, 23.51], [-8.34, 10.65, 23.66], [0.45, 4.79, 23.82], [-10.13, 10.78, 23.73], [0.37, 0.76, 24.23], [-8.28, 13.9, 24.07], [1.94, 7.02, 24.82], [3.71, 7.02, 24.68], [-8.0, 11.37, 25.19], [2.34, 4.17, 25.24], [4.68, 7.3, 26.09], [-3.54, 13.6, 7.0], [3.1, 10.02, 7.54], [1.3, 11.28, 7.52], [-3.68, 12.3, 8.11], [-3.06, 10.66, 7.89], [-2.26, 3.19, 8.68], [-8.58, 6.66, 8.44], [1.66, 9.15, 8.94], [-4.73, 8.47, 8.82], [0.77, 10.72, 9.07], [-2.91, 13.27, 9.44], [-0.9, 10.77, 9.49], [-2.64, 9.49, 9.6], [-4.04, 5.79, 9.55], [-6.78, 6.31, 9.61], [-5.17, 7.07, 9.81], [-9.67, 7.51, 10.1], [1.4, 11.44, 10.54], [-3.07, 4.37, 10.77], [-1.34, 12.82, 10.93], [-2.9, 11.11, 11.18], [-5.15, 7.71, 11.46], [-3.75, 15.46, 11.76], [-2.4, 6.49, 12.0], [-2.79, 14.02, 12.08], [2.05, 9.28, 12.05], [-2.44, 2.24, 12.25], [-4.49, 4.81, 12.45], [-3.78, 10.68, 12.67], [-9.16, 8.08, 12.91], [-3.12, 9.11, 13.07], [-4.03, 7.13, 13.28], [-0.95, 12.58, 13.31], [0.95, 10.55, 13.48], [0.76, 12.29, 13.59], [-6.14, 8.45, 13.88], [-3.58, 11.65, 14.12], [-2.52, 13.52, 14.52], [-1.0, 9.25, 14.52], [-5.09, 15.93, 14.92], [-4.63, 4.18, 15.16], [-6.8, 8.01, 15.44], [-6.6, 6.27, 15.56], [-8.51, 8.31, 15.73], [-2.52, 2.85, 15.76], [-4.63, 13.38, 15.97], [-1.61, 12.35, 16.13], [-5.29, 14.96, 16.37], [3.12, 9.01, 16.61], [-3.97, 6.51, 16.77], [-5.54, 4.99, 16.98], [-1.42, 9.71, 17.01], [-0.95, 2.28, 17.18], [-2.27, 11.22, 17.29], [-3.58, 3.44, 17.58], [-4.44, 15.47, 17.82], [-0.01, 8.55, 18.22], [4.52, 8.55, 18.22], [-5.95, 6.92, 18.62], [-2.07, 11.99, 18.86], [2.27, 11.22, 19.14], [0.56, 10.82, 19.26], [3.12, 9.71, 19.43], [-4.03, 13.54, 19.46], [-8.51, 6.51, 19.67], [-1.42, 9.01, 19.83], [-6.8, 6.37, 20.04], [-3.09, 3.79, 20.31], [-6.14, 4.83, 20.45], [-0.99, 11.42, 20.68], [-3.97, 8.38, 20.7], [-5.13, 14.84, 20.77], [-5.31, 16.55, 20.97], [-3.1, 12.75, 21.26], [-6.62, 7.33, 21.54], [3.5, 9.34, 21.88], [-3.95, 4.97, 22.0], [1.07, 11.61, 22.21], [-10.79, 8.3, 22.61], [-3.72, 12.48, 22.9], [-3.78, 10.69, 23.04], [-2.34, 4.32, 23.18], [-8.33, 7.04, 23.01], [1.38, 9.13, 23.22], [-4.58, 8.16, 23.44], [0.7, 10.65, 23.64], [-2.56, 13.34, 23.89], [-1.08, 10.85, 23.77], [-2.68, 9.37, 24.24], [-4.98, 5.45, 24.3], [-7.08, 6.96, 24.68], [-5.32, 7.13, 24.69], [1.09, 11.36, 25.16], [-0.6, 12.81, 25.23], [-4.67, 7.85, 26.13], [-4.38, 11.53, 40.98], [-6.56, 12.37, 39.6], [-4.9, 13.97, 38.24], [-4.32, 11.71, 35.77], [-6.5, 12.54, 34.39], [-4.85, 14.14, 33.01], [-4.29, 11.83, 30.54], [-6.44, 12.68, 29.19], [-4.79, 14.27, 27.74], [-0.54, 12.31, 40.98], [-2.72, 13.14, 39.6], [-7.1, 6.2, 38.24], [-0.47, 12.49, 35.77], [-2.66, 13.31, 34.39], [-7.04, 6.37, 33.01], [-0.47, 12.65, 30.56], [-2.66, 13.44, 29.17], [-7.02, 6.47, 27.85], [-5.48, 7.65, 40.98], [-7.66, 8.48, 39.6], [-6.0, 10.09, 38.24], [-5.41, 7.83, 35.77], [-7.6, 8.65, 34.39], [-5.95, 10.25, 33.01], [-5.47, 8.06, 30.55], [-7.61, 8.83, 29.11], [-5.91, 10.44, 27.76], [2.21, 9.2, 40.98], [0.03, 10.04, 39.6], [1.69, 11.64, 38.24], [2.28, 9.38, 35.77], [0.09, 10.2, 34.39], [-4.3, 3.26, 33.01], [2.28, 9.59, 30.49], [0.09, 10.39, 29.15], [-4.27, 3.54, 27.9], [-2.74, 4.54, 40.98], [-4.92, 5.37, 39.6], [-3.25, 6.98, 38.24], [-2.67, 4.72, 35.77], [-4.86, 5.54, 34.39], [-3.2, 7.14, 33.01], [-2.66, 5.04, 30.63], [-4.84, 5.77, 29.26], [-3.2, 7.31, 27.73], [-1.64, 8.43, 40.98], [-3.82, 9.26, 39.6], [-2.16, 10.87, 38.24], [-1.57, 8.6, 35.77], [-3.76, 9.43, 34.39], [-2.1, 11.03, 33.01], [-1.56, 8.74, 30.48], [-3.78, 9.56, 29.14], [-2.11, 11.16, 27.72], [-7.13, 14.64, 40.98], [2.78, 6.93, 39.6], [4.44, 8.53, 38.24], [-7.06, 14.82, 35.77], [2.84, 7.1, 34.39], [4.49, 8.7, 33.01], [-7.01, 14.99, 30.57], [2.84, 7.29, 29.2], [4.5, 8.81, 27.69], [0.01, 1.43, 40.98], [-2.17, 2.27, 39.6], [-0.51, 3.87, 38.24], [0.08, 1.61, 35.77], [-2.11, 2.43, 34.39], [-0.45, 4.04, 33.01], [0.05, 1.73, 30.45], [-2.1, 2.65, 29.22], [-0.44, 4.22, 27.8], [1.11, 5.32, 40.98], [-1.07, 6.15, 39.6], [0.59, 7.76, 38.24], [1.18, 5.49, 35.77], [-1.01, 6.32, 34.39], [0.65, 7.92, 33.01], [1.28, 5.59, 30.65], [-0.95, 6.49, 29.23], [0.62, 8.1, 27.78], [-9.33, 6.87, 40.98], [-5.47, 16.25, 39.6], [-9.85, 9.31, 38.24], [-9.26, 7.05, 35.77], [-5.4, 16.42, 34.39], [-9.79, 9.48, 33.01], [-9.28, 7.21, 30.48], [-5.4, 16.55, 29.09], [-9.81, 9.63, 27.68], [-8.23, 10.76, 40.98], [1.68, 3.04, 39.6], [-8.75, 13.2, 38.24], [-8.16, 10.93, 35.77], [1.74, 3.21, 34.39], [3.39, 4.81, 33.01], [-8.15, 11.07, 30.54], [1.75, 3.35, 29.17], [3.44, 5.01, 27.96]], "largest_force_eV_per_A": 0.027}, "notes_on_the_results": {"warnings": ["Bi₄Ge₃O₁₂'s bare levels, and so the dipole, are those of its partly filled plane, and may be far from a real surface's. So may the line-up, where the crystals hardly bond.", "The comparison with measurements had no search of the whole zone, and took every spin–orbit shift from r²SCAN, so it doesn't test how the edges of Bi₄Ge₃O₁₂ are found here."]}, "run_times": ["structure search with the learned potential PET-MAD and D3 (289 atoms): 2,274 s on 16 vCPUs (AMD EPYC).", "r²SCAN+rVV10 potentials and edges of a bulk crystal in our DFT code (38 atoms): 28 s on 16 vCPUs (AMD EPYC).", "HSE06 band edges of a bulk crystal in our DFT code (38 atoms): 45 s on 60 vCPUs (AMD EPYC).", "r²SCAN+rVV10 relaxation of a slab in our DFT code, 5 runs (99 to 289 atoms): 117 to 2,869 s each on 16 vCPUs (AMD EPYC).", "r²SCAN+rVV10 single point of a slab in our DFT code, 2 runs (289 atoms): 560 to 924 s each on 60 vCPUs (AMD EPYC, Intel Xeon).", "r²SCAN+rVV10 single point of a slab in our DFT code, 3 runs (99 to 190 atoms): 196 to 356 s each on 16 vCPUs (AMD EPYC, Intel Xeon).", "HSE06 band edges of Bi₄Ge₃O₁₂, at listed points and over the zone, in our DFT code (38 atoms): 43 s on 16 vCPUs (AMD EPYC).", "HSE06 band edges of Bi₄Ge₃O₁₂ over the zone, without and with spin–orbit coupling, each started from r²SCAN, in our DFT code (38 atoms): 4,048 s on 16 vCPUs (Intel Xeon)."]}